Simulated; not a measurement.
{"material": "C2/c Li₃TaO₄(001) on P4/nmm TmOI(001)", "family": "junctions of semiconductors and insulators", "design": {"substrate": "TmOI", "film": "Li3TaO4", "fit": 1}, "method": "One abrupt interface between two stoichiometric slabs in vacuum, at 0 K, with the film strained to the substrate. Indices are on the axes of each space group's standard setting. Each crystal was relaxed beforehand in r²SCAN+rVV10 in VASP. The learned potential PET-MAD ranked its faces and endings, and with D3 chose the arrangement, and but for magnetic metals and some other magnets set the film's thinning and inner displacements and each slab's far face, which DFT holds as they are. r²SCAN+rVV10 in our DFT code (PAW, 480 eV, dipole correction) relaxed up to 6 Å on each side of the interface, and the same atoms of each slab alone, for up to three pairs of endings. The values are those of the pair with the highest work of separation less the cost of its two cuts, which is the potential's less what the bare slabs gain in DFT. Band edges are those of the unstrained bulk crystals in HSE06, plus any spin–orbit shift from r²SCAN in VASP, lined up by the atoms' potentials in each slab's middle, and followed to the interface along any field there.", "check_against_measurements": {"summary": "The valence offsets were compared with published measurements on 103 pairs, whatever face was measured, and the conduction offsets on 40, many of them derived from measured gaps. They were 0.91 and 0.93 eV off (root mean square). Half of the valence offsets were within 0.38 eV, but 19 missed by over 1 eV, and the worst by 3.9 eV. Sorted afterwards, those with a face that is said to be made neutral by a partly filled plane, or with a warning of a field, did no better than predicting no change, and those with a gap of over 6 eV were about 1.2 eV off. The work and the dipole are unchecked. About a fifth of the library was added after this comparison: most of its magnets, ordered alloys and semimetals, every crystal of over 24 atoms, and those with Pr, Nd or a noble gas.", "properties": {"valence offset": {"bar": "missed, with a mean error in a change of 0.92 eV, against a bar of 0.35 and 1.76 for predicting no change", "least_change_taken_as_resolved": "0.95 eV"}, "conduction offset": {"bar": "missed, with a mean error in a change of 0.70 eV, against a bar of 0.35 and 1.42 for predicting no change", "least_change_taken_as_resolved": "0.95 eV"}}}, "known_limit": "Where our DFT code holds a lanthanide's 4f shell in the core, it uses pslibrary's PAW files with an added f projector. That projector was set by agreement with VASP, so a repeat in VASP isn't wholly independent.", "warnings": ["The 4f electrons of Tm are held in the core, as for a trivalent atom, by pslibrary's PAW files with an added f projector that was set by agreement with VASP.", "Only those faces of Li₃TaO₄ that have small cells were tried, so it may have one of lower energy.", "Nothing tests how far the two crystals would react in time, or whether this interface could be grown. Other faces, endings or oxygen contents can give very different values."], "substrate": {"formula": "TmOI", "space_group": "P4/nmm", "lattice_lengths_A": [3.853, 3.853, 9.14], "face": "(001)", "cells_in_the_ending": 1, "outer_planes_before_relaxing": "I, Tm at 1.9 Å, O₂ at 3.0 Å", "on_the_relaxed_bare_face": "each element's outermost atom lies at a depth of 0.0 Å for I, 1.9 Å for Tm and 2.9 Å for O", "hse06_gap_eV": 4.01, "r2scan_rvv10_gap_without_spin_orbit_coupling_eV": 3.72, "spin_orbit_coupling_included": true, "bare_ionisation_energy_eV": 6.48, "bare_electron_affinity_eV": 2.47}, "film": {"formula": "Li3TaO4", "space_group": "C2/c", "lattice_lengths_A": [8.431, 8.459, 9.246], "face": "(001)", "cells_in_the_ending": 1, "outer_planes_before_relaxing": "Li₃TaO₄, Li₃TaO₄ at 2.2 Å", "on_the_relaxed_bare_face": "each element's outermost atom lies at a depth of 0.0 Å for O, 0.2 Å for Li and 0.4 Å for Ta", "note": "The lattice lengths are the unstrained crystal's, and the bare levels the strained film's.", "hse06_gap_eV": 6.16, "r2scan_rvv10_gap_without_spin_orbit_coupling_eV": 5.12, "spin_orbit_coupling_included": true, "bare_ionisation_energy_eV": 7.59, "bare_electron_affinity_eV": 1.43}, "fit": "2 cells of Li₃TaO₄(001) on 5 of TmOI(001), with [010] along [120], in 74.2 Å² and 220 atoms; the film is strained by +2.2% and +1.8% in the plane and −1.4% along its normal", "values": {"valence_offset_eV": -0.85, "conduction_offset_eV": 1.29, "work_of_separation_J_per_m2": 0.26, "shortest_distance_across_A": 3.4, "interface_dipole_eV": 0.25, "alignment": "straddling (type I), with the lower conduction edge in TmOI and the higher valence edge in TmOI"}, "standard_errors": {"valence_offset_eV": 0.07, "conduction_offset_eV": 0.07, "interface_dipole_eV": 0.05, "shortest_distance_across_A": 0.01}, "definitions": {"valence_offset_eV": "The film's valence edge less the substrate's.", "conduction_offset_eV": "The film's conduction edge less the substrate's.", "work_of_separation_J_per_m2": "The energy to part the interface into two relaxed slabs, with the film still strained.", "shortest_distance_across_A": "The shortest distance between an atom of the substrate and one of the film.", "interface_dipole_eV": "How far joining raises the film's levels against the substrate's, from where a common vacuum level puts them.", "standard_errors": "Rough allowances for tied endings, a field in a slab, charge in r²SCAN's bands or a semimetal's gap on the k-mesh. They aren't statistical, and leave out the method's own error."}, "search": ["the learned potential PET-MAD, with D3's dispersion, relaxed 32 placings of 2 pairs of endings, and has a work of separation of 0.33 J/m² for this one", "TmOI ends, before relaxing and in one cell of its face, in I, Tm at 1.9 Å, O₂ at 3.0 Å", "Li₃TaO₄ ends, before relaxing and in one cell of its face, in Li₃TaO₄, Li₃TaO₄ at 2.2 Å", "the potential has no spin, and was given Y in place of Tm"], "other_endings": ["in the same DFT with Li₃TaO₄ ending in Li₃TaO₄, Li₃TaO₄ at 2.1 Å, which ranks 0.01 J/m² behind: valence offset −1.00 eV, conduction offset +1.15 eV, dipole +0.15 eV and work of separation 0.26 J/m², with a bare ionisation energy of 7.63 eV for Li₃TaO₄ and O–I nearest across (its joined cell's furthest atom, of O, moved 0.30 Å)", "another pair of endings ties with the first, in this ranking or in the potential's alone, so its values could have come first"], "bonding": "shortest distance across 3.40 Å (O–I, the film's atom first); contacts within 1.17 times their covalent radii and 0.7 Å of both atoms' shortest: Ta–I 1.3 per nm² at 3.45 Å", "structure": {"cell_A": [[3.853, 7.705, 0.0], [-7.705, 3.853, 0.0], [0.0, 0.0, 50.4]], "symbols": "I Tm O O Tm I I Tm O O Tm I I Tm O O Tm I I Tm O O Tm I I Tm O O Tm I I Tm O O Tm I I Tm O O Tm I I Tm O O Tm I I Tm O O Tm I I Tm O O Tm I Li O O Li Ta O Li O O Li O Ta Li O O Li Li O O Li Ta O Li O O Li O Ta Li O O Li Li O O Li Ta O Li O O Li O Ta Li O O Li Li O O Li Ta O Li O O Li O Ta Li O O Li Li O O Li Ta O Li O O Li O Ta Li O O Li Li O O Li Ta O Li O O Li O Ta Li O O Li Li O O Li Ta O Li O O Li O Ta Li O O Li Li O O Li Ta O Li O O Li O Ta Li O O Li Li O O Li Ta O Li O O Li O Ta Li O O Li Li O O Li Ta O Li O O Li O Ta Li O O Li", "substrate_atoms": 60, "positions_from_the_learned_potential_A": [[-1.93, 3.85, 6.66], [-3.85, 5.78, 8.58], [-3.85, 3.85, 9.7], [-1.93, 5.78, 9.7], [-1.93, 3.85, 10.81], [-3.85, 5.78, 12.7], [-1.93, 3.85, 15.94], [-3.86, 5.78, 17.84], [-3.85, 3.85, 18.96], [-1.92, 5.78, 18.96], [-1.92, 3.86, 20.06], [-3.85, 5.75, 21.97], [-1.93, 7.7, 6.66], [-3.85, 9.63, 8.58], [-3.85, 7.7, 9.7], [-1.93, 9.63, 9.7], [-1.93, 7.71, 10.81], [-3.85, 9.63, 12.7], [-1.93, 7.71, 15.94], [-3.85, 9.63, 17.85], [-3.85, 7.7, 18.96], [-1.92, 9.63, 18.97], [-1.92, 7.7, 20.07], [-3.84, 9.61, 22.0], [-5.78, 3.85, 6.66], [0.0, 1.92, 8.58], [-3.85, 11.56, 9.7], [-5.78, 5.78, 9.7], [-5.78, 3.85, 10.81], [-0.0, 1.93, 12.7], [-5.78, 3.85, 15.94], [-0.0, 1.93, 17.85], [-3.85, 11.56, 18.97], [-5.78, 5.78, 18.96], [-5.78, 3.86, 20.07], [-0.01, 1.93, 22.0], [1.93, 3.85, 6.66], [0.0, 5.78, 8.58], [0.0, 3.85, 9.7], [1.93, 5.78, 9.7], [1.93, 3.85, 10.81], [-0.0, 5.78, 12.7], [1.93, 3.85, 15.94], [0.0, 5.78, 17.84], [0.0, 3.85, 18.96], [1.93, 5.78, 18.97], [-5.78, 7.7, 20.07], [0.01, 5.81, 21.99], [1.93, 7.7, 6.66], [0.0, 9.63, 8.58], [0.0, 7.7, 9.7], [-1.93, 1.92, 9.7], [1.93, 7.71, 10.81], [-0.0, 9.63, 12.7], [1.93, 7.71, 15.94], [-3.85, 1.93, 17.84], [0.0, 7.71, 18.97], [-1.93, 1.93, 18.97], [1.93, 7.7, 20.07], [-3.86, 1.93, 22.02], [-0.13, 4.43, 43.55], [-0.63, 2.54, 43.71], [-4.94, 4.95, 43.74], [2.65, 6.16, 43.51], [-6.74, 5.42, 43.32], [-3.68, 11.43, 43.39], [-3.93, 6.78, 43.52], [-5.85, 7.48, 43.34], [-6.63, 5.72, 41.46], [-0.99, 2.83, 41.55], [2.8, 5.62, 41.51], [1.89, 3.98, 41.46], [-3.73, 11.09, 41.41], [0.1, 4.59, 41.36], [-3.98, 6.75, 41.36], [-4.76, 4.78, 41.33], [-6.72, 5.7, 39.46], [-5.62, 7.52, 39.48], [3.74, 7.65, 39.47], [-0.27, 4.6, 39.41], [-3.65, 6.72, 39.41], [-0.99, 2.68, 39.34], [-4.74, 9.57, 39.3], [-4.72, 4.85, 39.33], [-3.93, 6.52, 37.46], [-5.83, 7.59, 37.47], [0.08, 4.83, 37.45], [-5.0, 4.66, 37.39], [-0.66, 2.9, 37.38], [-6.63, 5.61, 37.32], [2.77, 5.77, 37.31], [-3.85, 11.44, 37.29], [-3.84, 6.64, 35.45], [-4.66, 4.65, 35.43], [-1.05, 2.88, 35.41], [0.89, 2.12, 35.36], [-4.74, 9.34, 35.35], [-5.67, 7.7, 35.3], [0.03, 4.64, 35.27], [-3.91, 11.33, 35.28], [-4.74, 9.68, 33.4], [-4.82, 4.8, 33.41], [-6.82, 5.6, 33.38], [-0.05, 0.11, 33.33], [-5.67, 7.33, 33.32], [-3.74, 6.57, 33.27], [-0.14, 4.8, 33.25], [-0.95, 2.81, 33.23], [-4.8, 9.56, 31.4], [-3.72, 11.38, 31.38], [1.84, 3.84, 31.36], [-4.12, 6.54, 31.3], [0.21, 4.79, 31.3], [-4.87, 4.62, 31.24], [-6.65, 5.71, 31.21], [-0.86, 2.93, 31.22], [-0.09, 4.6, 29.36], [-3.92, 11.42, 29.38], [-3.79, 6.77, 29.36], [-1.15, 2.72, 29.28], [-4.52, 4.84, 29.28], [-4.68, 9.5, 29.22], [0.83, 1.93, 29.22], [-5.77, 7.59, 29.23], [-0.07, 4.65, 27.31], [-0.81, 2.7, 27.33], [-4.89, 4.85, 27.34], [2.78, 6.07, 27.29], [-6.67, 5.46, 27.25], [-7.61, 3.83, 27.19], [-3.77, 6.59, 27.12], [1.84, 3.72, 27.27], [-6.63, 5.83, 25.36], [-0.88, 2.67, 25.2], [2.74, 5.71, 25.33], [1.95, 4.01, 25.42], [-3.62, 11.03, 25.19], [0.13, 4.5, 25.07], [-4.14, 6.89, 25.07], [-4.68, 4.97, 25.16], [-2.06, 10.21, 43.55], [-2.55, 8.32, 43.71], [0.84, 6.87, 43.74], [-3.13, 4.23, 43.51], [-0.96, 7.35, 43.32], [-1.75, 5.65, 43.39], [-2.0, 1.0, 43.52], [-0.07, 9.41, 43.34], [-0.85, 7.65, 41.46], [-2.91, 8.61, 41.55], [-2.97, 3.7, 41.51], [-3.89, 2.06, 41.46], [-1.8, 5.31, 41.41], [-1.82, 10.37, 41.36], [1.8, 8.68, 41.36], [1.01, 6.7, 41.33], [-0.94, 7.63, 39.46], [0.16, 9.45, 39.48], [-2.04, 5.72, 39.47], [-2.19, 10.37, 39.41], [-1.72, 0.94, 39.41], [-2.91, 8.46, 39.34], [-2.81, 3.79, 39.3], [1.06, 6.78, 39.33], [1.85, 8.44, 37.46], [-0.06, 9.51, 37.47], [-5.7, 2.9, 37.45], [0.78, 6.58, 37.39], [-2.59, 8.68, 37.38], [-0.85, 7.54, 37.32], [-3.01, 3.85, 37.31], [-1.92, 5.67, 37.29], [1.94, 8.56, 35.45], [1.12, 6.57, 35.43], [-2.97, 8.66, 35.41], [-1.04, 7.9, 35.36], [-2.81, 3.56, 35.35], [-3.75, 1.92, 35.3], [-1.9, 10.42, 35.27], [-1.98, 5.55, 35.28], [-2.82, 3.9, 33.4], [0.96, 6.73, 33.41], [-1.04, 7.53, 33.38], [-1.98, 5.89, 33.33], [0.11, 9.25, 33.32], [2.04, 8.5, 33.27], [-2.06, 10.58, 33.25], [-2.88, 8.59, 33.23], [-2.87, 3.78, 31.4], [-1.79, 5.6, 31.38], [-0.09, 9.62, 31.36], [1.66, 8.47, 31.3], [-5.57, 2.86, 31.3], [0.91, 6.55, 31.24], [-0.88, 7.64, 31.21], [-2.79, 8.71, 31.22], [-2.0, 10.38, 29.35], [-1.98, 5.65, 29.37], [-1.88, 0.99, 29.36], [-3.07, 8.51, 29.27], [1.24, 6.78, 29.27], [-2.76, 3.72, 29.21], [-1.09, 7.71, 29.19], [-0.01, 9.53, 29.2], [-1.96, 10.43, 27.26], [-2.74, 8.48, 27.32], [0.88, 6.78, 27.33], [-3.0, 4.09, 27.26], [-0.9, 7.4, 27.21], [-1.82, 5.77, 27.16], [1.98, 8.55, 27.08], [-0.08, 9.5, 27.19], [-0.87, 7.76, 25.32], [-2.82, 8.48, 25.22], [-3.02, 3.76, 25.27], [-3.83, 2.06, 25.31], [-1.68, 5.22, 25.18], [-1.81, 10.33, 25.09], [1.67, 8.79, 25.07], [1.12, 6.92, 25.15]], "relaxed_positions_A": [[-1.93, 3.85, 6.66], [-3.85, 5.78, 8.58], [-3.85, 3.85, 9.7], [-1.93, 5.78, 9.7], [-1.93, 3.85, 10.81], [-3.85, 5.78, 12.7], [-1.93, 3.85, 15.94], [-3.85, 5.78, 17.83], [-3.85, 3.85, 18.88], [-1.92, 5.78, 18.88], [-1.92, 3.86, 19.94], [-3.84, 5.75, 21.82], [-1.93, 7.7, 6.66], [-3.85, 9.63, 8.58], [-3.85, 7.7, 9.7], [-1.93, 9.63, 9.7], [-1.93, 7.71, 10.81], [-3.85, 9.63, 12.7], [-1.93, 7.71, 15.94], [-3.85, 9.63, 17.83], [-3.85, 7.7, 18.89], [-1.92, 9.63, 18.89], [-1.93, 7.7, 19.94], [-3.85, 9.62, 21.84], [-5.78, 3.85, 6.66], [0.0, 1.92, 8.58], [-3.85, 11.56, 9.7], [-5.78, 5.78, 9.7], [-5.78, 3.85, 10.81], [0.0, 1.93, 12.7], [-5.78, 3.85, 15.94], [-0.0, 1.93, 17.83], [-3.85, 11.56, 18.89], [-5.78, 5.78, 18.88], [-5.78, 3.86, 19.95], [-0.0, 1.94, 21.85], [1.93, 3.85, 6.66], [0.0, 5.78, 8.58], [0.0, 3.85, 9.7], [1.93, 5.78, 9.7], [1.93, 3.85, 10.81], [0.0, 5.78, 12.7], [1.93, 3.85, 15.94], [0.0, 5.78, 17.83], [0.0, 3.86, 18.89], [1.93, 5.78, 18.89], [-5.78, 7.71, 19.94], [0.01, 5.82, 21.83], [1.93, 7.7, 6.66], [0.0, 9.63, 8.58], [0.0, 7.7, 9.7], [-1.93, 1.92, 9.7], [1.93, 7.71, 10.81], [0.0, 9.63, 12.7], [1.93, 7.71, 15.94], [-3.85, 1.93, 17.83], [0.0, 7.71, 18.89], [-1.93, 1.93, 18.89], [1.93, 7.7, 19.95], [-3.86, 1.93, 21.85], [-0.13, 4.43, 43.54], [-0.63, 2.54, 43.69], [-4.94, 4.94, 43.72], [2.65, 6.15, 43.49], [-6.74, 5.42, 43.31], [-3.68, 11.42, 43.38], [-3.92, 6.78, 43.5], [-5.85, 7.48, 43.33], [-6.63, 5.72, 41.44], [-0.99, 2.83, 41.53], [2.81, 5.62, 41.5], [1.89, 3.98, 41.45], [-3.73, 11.09, 41.4], [0.11, 4.59, 41.34], [-3.98, 6.75, 41.35], [-4.76, 4.77, 41.31], [-6.72, 5.7, 39.45], [-5.62, 7.52, 39.47], [3.74, 7.65, 39.45], [-0.27, 4.59, 39.39], [-3.65, 6.71, 39.39], [-0.99, 2.67, 39.32], [-4.74, 9.57, 39.29], [-4.72, 4.85, 39.32], [-3.93, 6.51, 37.45], [-5.83, 7.58, 37.46], [0.08, 4.82, 37.43], [-5.0, 4.65, 37.37], [-0.66, 2.89, 37.37], [-6.63, 5.6, 37.31], [2.77, 5.77, 37.29], [-3.85, 11.44, 37.27], [-3.84, 6.63, 35.44], [-4.66, 4.64, 35.42], [-1.05, 2.88, 35.4], [0.89, 2.11, 35.35], [-4.74, 9.34, 35.34], [-5.67, 7.7, 35.29], [0.03, 4.64, 35.26], [-3.91, 11.33, 35.27], [-4.74, 9.67, 33.39], [-4.82, 4.8, 33.4], [-6.82, 5.6, 33.37], [-0.05, 0.1, 33.32], [-5.67, 7.32, 33.31], [-3.74, 6.57, 33.25], [-0.14, 4.8, 33.24], [-0.95, 2.81, 33.22], [-4.8, 9.55, 31.38], [-3.71, 11.38, 31.36], [1.84, 3.83, 31.34], [-4.12, 6.54, 31.29], [0.21, 4.78, 31.28], [-4.87, 4.62, 31.22], [-6.65, 5.71, 31.2], [-0.86, 2.93, 31.21], [-0.08, 4.59, 29.34], [-3.91, 11.43, 29.37], [-3.8, 6.77, 29.33], [-1.15, 2.73, 29.26], [-4.52, 4.84, 29.26], [-4.68, 9.49, 29.2], [0.83, 1.92, 29.19], [-5.78, 7.6, 29.21], [-0.03, 4.67, 27.33], [-0.81, 2.7, 27.31], [-4.9, 4.84, 27.31], [2.78, 6.05, 27.26], [-6.68, 5.45, 27.22], [-7.61, 3.82, 27.16], [-3.8, 6.6, 27.12], [1.84, 3.72, 27.23], [-6.64, 5.83, 25.33], [-0.89, 2.68, 25.18], [2.75, 5.7, 25.29], [1.95, 3.99, 25.37], [-3.62, 11.02, 25.17], [0.14, 4.51, 24.99], [-4.16, 6.88, 25.01], [-4.69, 4.95, 25.12], [-2.05, 10.21, 43.54], [-2.55, 8.32, 43.69], [0.84, 6.87, 43.72], [-3.13, 4.23, 43.49], [-0.96, 7.35, 43.31], [-1.75, 5.64, 43.38], [-2.0, 1.0, 43.5], [-0.07, 9.41, 43.33], [-0.85, 7.65, 41.44], [-2.91, 8.61, 41.53], [-2.97, 3.69, 41.5], [-3.89, 2.05, 41.45], [-1.8, 5.31, 41.4], [-1.82, 10.37, 41.34], [1.8, 8.67, 41.35], [1.02, 6.7, 41.31], [-0.94, 7.63, 39.45], [0.16, 9.44, 39.47], [-2.04, 5.72, 39.45], [-2.19, 10.37, 39.39], [-1.72, 0.94, 39.39], [-2.91, 8.45, 39.32], [-2.81, 3.79, 39.29], [1.06, 6.77, 39.32], [1.85, 8.44, 37.45], [-0.05, 9.51, 37.46], [-5.7, 2.9, 37.43], [0.78, 6.58, 37.37], [-2.59, 8.67, 37.37], [-0.85, 7.53, 37.31], [-3.01, 3.84, 37.29], [-1.92, 5.66, 37.27], [1.94, 8.56, 35.44], [1.12, 6.57, 35.42], [-2.97, 8.66, 35.4], [-1.04, 7.89, 35.35], [-2.81, 3.56, 35.34], [-3.74, 1.92, 35.29], [-1.9, 10.42, 35.26], [-1.98, 5.55, 35.27], [-2.82, 3.89, 33.39], [0.96, 6.72, 33.4], [-1.04, 7.52, 33.37], [-1.98, 5.88, 33.32], [0.11, 9.25, 33.31], [2.04, 8.49, 33.25], [-2.06, 10.58, 33.24], [-2.88, 8.59, 33.22], [-2.87, 3.77, 31.38], [-1.79, 5.6, 31.36], [-0.09, 9.61, 31.34], [1.66, 8.47, 31.29], [-5.57, 2.86, 31.28], [0.91, 6.54, 31.22], [-0.87, 7.64, 31.2], [-2.79, 8.71, 31.21], [-2.0, 10.37, 29.33], [-1.98, 5.66, 29.37], [-1.88, 0.99, 29.33], [-3.07, 8.51, 29.26], [1.23, 6.78, 29.26], [-2.76, 3.72, 29.2], [-1.09, 7.7, 29.16], [-0.01, 9.53, 29.19], [-1.94, 10.44, 27.29], [-2.74, 8.48, 27.3], [0.87, 6.77, 27.29], [-3.0, 4.09, 27.24], [-0.91, 7.39, 27.19], [-1.83, 5.75, 27.14], [1.96, 8.55, 27.1], [-0.07, 9.5, 27.17], [-0.88, 7.76, 25.3], [-2.84, 8.49, 25.19], [-3.02, 3.76, 25.24], [-3.83, 2.06, 25.3], [-1.68, 5.21, 25.15], [-1.79, 10.33, 25.01], [1.64, 8.78, 25.0], [1.11, 6.89, 25.12]], "largest_force_eV_per_A": 0.051}, "notes_on_the_results": {"warnings": ["In the slab of TmOI, the elements' potentials have shifted from the bulk's by amounts that differ by 0.31 eV, and their mean places its edges."]}, "run_times": ["structure search with the learned potential PET-MAD and D3 (220 atoms): 488 s on 16 vCPUs (AMD EPYC).", "r²SCAN+rVV10 potentials and edges of a bulk crystal in our DFT code, 2 runs (6 to 32 atoms): 6 to 25 s each on 16 vCPUs (AMD EPYC).", "HSE06 band edges of a bulk crystal in our DFT code (6 atoms): 29 s on 16 vCPUs (AMD EPYC).", "HSE06 band edges of a bulk crystal in our DFT code (32 atoms): 13 s on 60 vCPUs (AMD EPYC).", "r²SCAN+rVV10 relaxation of a slab in our DFT code, 5 runs (60 to 220 atoms): 37 to 1,048 s each on 16 vCPUs (AMD EPYC, Intel Xeon).", "r²SCAN+rVV10 single point of a slab in our DFT code, 5 runs (60 to 220 atoms): 29 to 618 s each on 16 vCPUs (AMD EPYC, Intel Xeon)."]}